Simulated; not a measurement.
{"formula": "HgZrF5", "space_group": "P2_1/c", "property": "Bader charges", "method": {"name": "r²SCAN, with Bader's analysis of the density", "program": "our DFT code", "known_error": "In our tests on over 100 crystals, our DFT code's and VASP's mean charges of an element differed by 0.01 e in the median, and by about 0.3 e at most, in perchlorates, where our DFT code's match a calculation with all the electrons."}, "notes": ["A Bader charge is not an oxidation state: in a salt it's usually smaller, and in an alloy it also counts how the atoms share the space.", "Our own script averages the atoms' charges, and gives any maximum of the density on a bond between two like atoms of a non-metal or metalloid to those atoms.", "The values leave out spin–orbit coupling.", "The remaining notes are on the crystal's structure and ground state.", "The gap of a halide in r²SCAN is typically 25 to 35% too narrow, by our tests."], "values": {"mean_charges_e": {"Hg": 0.79, "Zr": 2.91, "F": -0.74}, "mean_basin_volumes_Å3": {"Hg": 25.3, "Zr": 9.3, "F": 13.3}}, "structure": {"cell": {"a": 6.789, "b": 7.822, "c": 7.921, "beta": 102.74}, "sites": [["Hg", "4e", 0.0646, 0.0976, 0.3977], ["Zr", "4e", 0.4864, 0.657, 0.6623], ["F", "4e", 0.2026, 0.6678, 0.6938], ["F", "4e", 0.2149, 0.2427, 0.7428], ["F", "4e", 0.3195, 0.4998, 0.4665], ["F", "4e", 0.453, 0.5694, 0.2018], ["F", "4e", 0.4838, 0.2095, 0.5577]], "relaxed_in": "r²SCAN", "starting_structure": "a guess, made by putting other elements into another crystal's structure, and relaxing or resizing it with learned potentials"}, "ground_state": {"method": "r²SCAN", "program": "our DFT code", "energy_above_hull_meV_per_atom": 2, "magnetic_order": "none"}, "run_times": {"this_property": ["Our DFT code, r²SCAN single point with Bader charges (28 atoms, 90 k-points): 22 s on 16 vCPUs (Intel Xeon)."]}}